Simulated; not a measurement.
{"formula": "TaBr4F6", "space_group": "P2_1/c", "property": "orbital make-up of the electronic states", "method": {"name": "r²SCAN+rVV10, with Löwdin's projections of the states", "program": "our DFT code", "known_error": "In our tests on 61 crystals, our DFT code and VASP agreed within 0.05 eV on a centre and 1 point on a share nine times in ten, but another choice of orbitals often changes a share by 10 to 60% of itself, and typically moves a centre by 0.1 eV, or by 0.3 for an early metal's d and 0.7 for a metal's p."}, "notes": ["Our DFT code projects the states on free atoms' orbitals, made orthogonal by Löwdin's method, and our own script averages over energy, so counts and shares are approximate.", "A shell's centre is the mean energy of the middle 80% of its filled states, over all its element's atoms, and its marks are the means around their 10% and 90% points. Its count includes its share of the bonds, so a formally empty shell has one too.", "What a shell has below the lowest energy that is counted, as in the 2s bands of N, O and F, is left out, so its count can be short.", "Energies are from the valence-band top, and states are counted down to −12 eV. A shell may have gaps between its marks, so its centre is a mean and needn't be a level. Weight in a distant band can pull a mark far out, and the centre too.", "The shares of the highest filled and the lowest empty state are means over any states that are degenerate with them. Those within 0.3 eV can differ, since a flatter band nearby can outweigh that state.", "Most metals' empty p shells aren't projected on, so their neighbours' counts and shares take in part of that weight.", "These states are calculated without spin–orbit coupling, which would split Br 4p and Ta 5d.", "The remaining notes are on the crystal's structure and ground state.", "With spin–orbit coupling a gap in r²SCAN+rVV10 is usually too narrow, so it needn't be nearer the real one than the gap without.", "r²SCAN+rVV10 can choose the wrong magnetic order, or give one to a crystal that really has none."], "caution": "The crystal's structure or ground state is in some doubt; see the notes after the results.", "values": {"filled_shells": {"Ta 5d": {"electrons_per_atom": 2.0, "centre_eV": -5.26, "lower_mark_eV": -5.9, "upper_mark_eV": -4.4}, "Br 4p": {"electrons_per_atom": 4.7, "centre_eV": -2.44, "lower_mark_eV": -5.1, "upper_mark_eV": -0.3}, "F 2p": {"electrons_per_atom": 5.5, "centre_eV": -3.78, "lower_mark_eV": -5.5, "upper_mark_eV": -2.7}}, "shares_within_0.3_eV_of_the_valence_band_top_percent": {"Br 4p": 98, "F 2p": 1}, "shares_within_0.3_eV_of_the_conduction_band_bottom_percent": {"Br 4p": 98, "F 2p": 1}, "shares_of_the_highest_filled_state_percent": {"Br 4p": 99, "F 2p": 1}, "shares_of_the_lowest_empty_state_percent": {"Br 4p": 98, "F 2p": 1}, "other_spins_edge_below_the_valence_band_top_eV": 0.01, "other_spins_edge_above_the_conduction_band_bottom_eV": 2.04, "top_and_bottom_have_opposite_spins": false}, "structure": {"cell": {"a": 5.216, "b": 10.914, "c": 7.671, "beta": 86.37}, "sites": [["Ta", "2a", 0, 0, 0], ["Br", "4e", 0.236, 0.1288, 0.4456], ["Br", "4e", 0.4545, 0.6496, 0.8643], ["F", "4e", 0.1379, 0.5757, 0.2893], ["F", "4e", 0.1105, 0.6358, 0.6355], ["F", "4e", 0.3118, 0.0834, 1.0309]], "relaxed_in": "r²SCAN+rVV10", "starting_structure": "a guess, made by putting other elements into another crystal's structure, and relaxing or resizing it with learned potentials"}, "ground_state": {"method": "r²SCAN+rVV10", "program": "our DFT code", "energy_above_hull_meV_per_atom": 0, "magnetic_order": "ferromagnetic", "kind_of_order_is_decided_in_this_method": false}, "notes_on_the_results": {"notes": ["The remaining notes are on the crystal's structure and ground state.", "The magnetic order is undecided, since the lowest states are too close to rank with confidence.", "The gap depends on the order: in r²SCAN+rVV10 and on the same k-points, another state, with opposed spins and no net moment, has a gap that is 0.09 eV wider.", "In r²SCAN+rVV10, a gap as narrow as this crystal's is often half the real one, or less."]}, "run_times": {"this_property": ["Our DFT code, r²SCAN+rVV10 single point with density of states (22 atoms, 72 k-points, 440-point k-mesh for the density of states, spin-polarised): 54 s on 16 vCPUs (AMD EPYC)."]}}